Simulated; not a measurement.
{"formula": "AsTe", "space_group": "P-3m1", "property": "plasma frequency and Fermi velocity", "method": {"name": "r²SCAN+rVV10", "program": "The DFT code and BoltzTraP2 26.3.1", "known_error": "In our tests on 28 metals, its plasma frequencies missed the measured ones by 13% in the median and were mostly too high, most of all in the magnets Fe and FeSn, at 1.7 and 2.6 times the measured."}, "notes": ["BoltzTraP2 interpolated the bands from 4323 irreducible k-points. The sums over the Fermi surface are at 300 K, without spin–orbit coupling. The plasma frequency is Drude's, unscreened. All electrons are taken to have one mean free path λ, which isn't calculated. Correlations that make electrons heavier are left out."], "caution": "Some of these results are doubtful; see the notes after them.", "structure": {"cell": {"a": 4.015, "c": 22.981}, "sites": [["As", "2c", 0, 0, 0.1373], ["As", "2d", "1/3", "2/3", 0.2993], ["As", "2d", "1/3", "2/3", 0.5265], ["Te", "2c", 0, 0, 0.369], ["Te", "2d", "1/3", "2/3", 0.0676], ["Te", "2d", "1/3", "2/3", 0.7819]], "relaxed_in": "r²SCAN+rVV10", "starting_structure": "a guess, made by putting other elements into another crystal's structure, and relaxing or resizing it with learned potentials"}, "values": {"plasma_frequency_eV": 0.9, "rms_fermi_velocity_1e5_m_per_s": 4.31, "resistivity_times_mean_free_path_1e-16_ohm_m2": 282, "lowest_plasma_frequency_eV": 0.58, "highest_plasma_frequency_eV": 1.02, "resistivity_times_mean_free_path_along_best_axis_1e-16_ohm_m2": 224, "resistivity_times_mean_free_path_along_worst_axis_1e-16_ohm_m2": 577}, "ground_state": {"method": "r²SCAN+rVV10", "program": "dft", "energy_above_hull_meV_per_atom": 37, "magnetic_order": "none"}, "notes_on_the_results": {"notes": ["The plasma frequency is 1.02 eV in the ab plane and 0.58 along c, with a root mean square of 0.90.", "The resistivity times λ is 224 × 10⁻¹⁶ Ω m² in the ab plane and 577 along c, with a harmonic mean of 282.", "In this method it has few carriers, whose number rests on a slight overlap of the bands, so these figures are only rough."]}, "run_times": {"this_property": ["r²SCAN+rVV10 single point with band energies, 13 runs (12 atoms, 200 k-points): from 9 s (bands at 38 k-points) to 65 s (bands at 1,441 k-points) on 16 vCPUs (AMD EPYC), summing to 7.2 min.", "BoltzTraP2, band interpolation and Boltzmann transport, 5 runs (12 atoms, 7 bands): from 2 s (38 irreducible k-points) to 13 s (1,370 irreducible k-points) on 4 vCPUs (Intel Xeon), summing to 24 s.", "BoltzTraP2, band interpolation and Boltzmann transport (12 atoms, 7 bands, 4,323 irreducible k-points): 54 s on 32 vCPUs (AMD EPYC).", "Together these used 2.4 vCPU-hours."]}}